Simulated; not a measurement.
{"material": "amorphous Si₇₂Al₂₈ oxynitride with 13% N", "family": "silicate, aluminate and oxynitride glasses", "design": {"Al": 28, "Mg": 0, "Sr": 0, "La": 0, "Y": 0, "Sc": 0, "Ta": 0, "Ti": 0, "nitrogen": 13}, "nominal_atomic_percent": {"Si": 26.21, "Al": 10.2, "O": 55.32, "N": 8.27}, "method": "One small cell of this glass, which a learned potential quenched from the melt. r²SCAN in the DFT code relaxed the atoms without spin, in a cell whose volume the potential had set, and HSE06 was run on the result. A gap lies between a cell's highest filled and lowest empty levels at Γ, so tail and defect states count. The formation energy is from the elements' crystals and O₂ and N₂ molecules, with no correction. The quench is many orders of magnitude faster than any real melt's, and the glass has no hydrogen or pores, so a deposited film may be denser or lighter. This composition may crystallise, unmix or lose nitrogen when it is really melted.", "check_against_measurements": "None of these values has been checked against measurements.", "atoms_in_the_cell": {"Al": 9, "N": 7, "O": 45, "Si": 21}, "shows_crystalline_order": false, "formation_energy_ev_per_atom": -2.654, "r2scan_gap_ev": 4.065, "hse06_gap_ev": 5.02, "relaxation": {"converged": true, "steps": 9, "energy_change_ev": -0.081, "largest_force_left_ev_per_angstrom": 0.03}, "structure_from_the_learned_potential": {"cubic_cell_side_angstrom": 10.329, "positions_angstrom": {"Al": [[9.078, 5.299, 1.454], [4.866, 4.446, 8.557], [8.049, 7.617, 3.668], [0.713, 0.759, 7.2], [9.864, 2.752, 9.431], [3.838, 6.376, 9.944], [7.202, 9.536, 1.853], [5.795, 4.594, 1.442], [5.184, 1.289, 1.979]], "N": [[2.066, 9.755, 7.314], [8.482, 5.912, 3.273], [3.296, 4.304, 7.537], [10.082, 8.017, 7.115], [10.088, 3.831, 5.037], [9.443, 6.949, 0.684], [4.95, 9.72, 8.453]], "O": [[3.348, 1.681, 8.314], [1.477, 2.316, 3.51], [5.331, 9.192, 5.66], [5.117, 3.333, 5.191], [8.579, 3.513, 2.467], [2.075, 10.277, 3.004], [3.579, 1.897, 1.871], [4.436, 7.885, 0.15], [1.429, 2.285, 6.721], [1.442, 8.525, 4.977], [4.999, 4.88, 2.991], [5.201, 0.367, 3.459], [7.001, 8.385, 0.168], [3.723, 8.424, 3.622], [5.664, 10.229, 0.86], [1.398, 3.449, 9.115], [2.217, 5.837, 10.243], [7.686, 0.859, 2.216], [7.276, 5.593, 0.719], [4.393, 5.844, 5.537], [0.472, 4.694, 2.899], [7.462, 9.405, 7.322], [1.112, 7.983, 2.449], [8.358, 8.424, 5.12], [0.309, 1.059, 8.994], [2.712, 4.366, 4.397], [8.818, 5.486, 6.629], [6.01, 1.219, 6.578], [7.674, 3.207, 5.77], [9.349, 3.172, 7.817], [6.237, 2.801, 1.508], [2.56, 10.113, 9.894], [8.786, 8.742, 2.393], [8.132, 6.796, 8.682], [9.671, 0.192, 6.339], [8.558, 2.24, 0.138], [2.34, 6.975, 6.875], [0.355, 5.803, 8.419], [6.418, 8.469, 3.186], [0.123, 9.41, 0.432], [6.072, 3.566, 7.771], [1.118, 1.429, 1.076], [4.508, 6.281, 8.232], [10.068, 4.376, 0.189], [4.799, 4.856, 10.31]], "Si": [[1.048, 0.285, 10.258], [6.191, 2.819, 6.332], [9.436, 6.537, 7.701], [4.349, 4.59, 4.456], [3.523, 5.88, 6.922], [1.238, 3.787, 4.077], [5.416, 9.059, 10.024], [2.106, 8.765, 3.525], [10.117, 8.242, 1.51], [9.032, 3.867, 6.421], [8.864, 9.133, 6.449], [3.257, 0.018, 8.406], [5.129, 9.202, 4.029], [1.001, 5.007, 9.642], [7.868, 2.303, 1.561], [9.284, 4.533, 3.69], [5.963, 9.968, 6.981], [2.137, 1.42, 2.366], [7.925, 6.976, 10.265], [2.385, 2.938, 7.825], [1.434, 8.322, 6.606]]}}, "structure_relaxed_by_dft": {"cubic_cell_side_angstrom": 10.329, "positions_angstrom": {"Al": [[9.091, 5.307, 1.46], [4.865, 4.466, 8.533], [8.052, 7.627, 3.683], [0.705, 0.778, 7.187], [9.871, 2.738, 9.434], [3.82, 6.388, 9.934], [7.192, 9.523, 1.861], [5.789, 4.608, 1.441], [5.212, 1.288, 2.01]], "N": [[2.057, 9.77, 7.306], [8.514, 5.927, 3.274], [3.29, 4.309, 7.522], [10.055, 8.014, 7.1], [10.092, 3.832, 5.049], [9.457, 6.958, 0.679], [4.948, 9.72, 8.447]], "O": [[3.345, 1.682, 8.324], [1.476, 2.274, 3.535], [5.356, 9.174, 5.668], [5.117, 3.334, 5.179], [8.587, 3.518, 2.46], [2.13, 10.249, 2.952], [3.613, 1.922, 1.892], [4.438, 7.886, 0.164], [1.441, 2.286, 6.705], [1.417, 8.547, 4.971], [4.995, 4.889, 2.991], [5.167, 0.362, 3.485], [7.005, 8.382, 0.153], [3.72, 8.393, 3.67], [5.652, 10.209, 0.873], [1.395, 3.45, 9.104], [2.202, 5.852, 10.22], [7.605, 0.869, 2.226], [7.288, 5.596, 0.725], [4.386, 5.849, 5.527], [0.468, 4.658, 2.897], [7.469, 9.425, 7.339], [1.11, 7.954, 2.473], [8.327, 8.465, 5.119], [0.336, 1.05, 9.007], [2.705, 4.348, 4.405], [8.805, 5.461, 6.629], [6.001, 1.218, 6.565], [7.666, 3.205, 5.759], [9.335, 3.134, 7.823], [6.245, 2.827, 1.506], [2.58, 10.099, 9.893], [8.783, 8.75, 2.391], [8.119, 6.779, 8.676], [9.666, 0.202, 6.33], [8.558, 2.223, 0.149], [2.334, 6.994, 6.866], [0.339, 5.79, 8.401], [6.41, 8.465, 3.186], [0.149, 9.426, 0.469], [6.059, 3.567, 7.756], [1.168, 1.45, 1.071], [4.5, 6.293, 8.219], [10.067, 4.377, 0.187], [4.801, 4.877, 10.298]], "Si": [[1.08, 0.292, 10.272], [6.185, 2.821, 6.324], [9.423, 6.525, 7.684], [4.342, 4.587, 4.455], [3.511, 5.895, 6.909], [1.236, 3.758, 4.077], [5.415, 9.064, 10.023], [2.113, 8.755, 3.53], [10.133, 8.245, 1.523], [9.027, 3.839, 6.429], [8.86, 9.147, 6.451], [3.254, 0.02, 8.397], [5.12, 9.192, 4.043], [0.991, 5.002, 9.629], [7.87, 2.311, 1.571], [9.298, 4.541, 3.707], [5.975, 9.972, 6.979], [2.168, 1.418, 2.372], [7.941, 6.974, 10.258], [2.392, 2.937, 7.81], [1.416, 8.333, 6.6]]}}, "run_times": ["a learned potential's quench at 7 K/ps in LAMMPS, 4 melts to a run, 4 runs (401 atoms): 3,378 to 3,514 s each on 4 vCPUs (AMD EPYC).", "a learned potential's quench of 6 small cells in LAMMPS (77 atoms): 244 s on 4 vCPUs (Intel Xeon).", "r²SCAN relaxation, 6 runs (77 to 82 atoms): 20 to 59 s each on 16 vCPUs (AMD EPYC, Intel Xeon).", "r²SCAN single point, 6 runs (77 to 82 atoms): 5 to 13 s each on 16 vCPUs (AMD EPYC, Intel Xeon).", "HSE06 single point, 6 runs (77 to 82 atoms): 13 to 63 s each on 16 vCPUs (AMD EPYC, Intel Xeon)."]}